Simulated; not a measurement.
{"formula": "Au5Si2Te7", "space_group": "C2", "property": "plasma frequency and Fermi velocity", "method": {"name": "r²SCAN+rVV10", "program": "The DFT code and BoltzTraP2 26.3.1", "known_error": "In our tests on 28 metals, its plasma frequencies missed the measured ones by 13% in the median and were mostly too high, most of all in the magnets Fe and FeSn, at 1.7 and 2.6 times the measured."}, "notes": ["BoltzTraP2 interpolated the bands from 396 irreducible k-points. The sums over the Fermi surface are at 300 K, without spin–orbit coupling. The plasma frequency is Drude's, unscreened. All electrons are taken to have one mean free path λ, which isn't calculated. Correlations that make electrons heavier are left out."], "caution": "The crystal's structure or ground state is in some doubt; see the notes after the results.", "structure": {"cell": {"a": 13.594, "b": 6.287, "c": 9.602, "beta": 98.26}, "sites": [["Au", "2a", 0, 0, 0], ["Au", "4c", 0.1406, 0.0393, 0.4366], ["Au", "4c", 0.202, 0.5342, 0.1381], ["Si", "4c", 0.0729, 0.512, 0.7141], ["Te", "2b", 0, 0.7547, 0.5], ["Te", "4c", 0.0631, 0.276, 0.2142], ["Te", "4c", 0.1444, 0.7684, 0.9086], ["Te", "4c", 0.216, 0.2912, 0.6497]], "relaxed_in": "r²SCAN+rVV10", "starting_structure": "a guess, made by putting other elements into a known structure and scaling its cell"}, "values": {"plasma_frequency_eV": 1.99, "rms_fermi_velocity_1e5_m_per_s": 3.73, "resistivity_times_mean_free_path_1e-16_ohm_m2": 50.2, "lowest_plasma_frequency_eV": 1.55, "highest_plasma_frequency_eV": 2.3, "resistivity_times_mean_free_path_along_best_axis_1e-16_ohm_m2": 36.7, "resistivity_times_mean_free_path_along_worst_axis_1e-16_ohm_m2": 75.2}, "ground_state": {"method": "r²SCAN+rVV10", "program": "dft", "energy_above_hull_meV_per_atom": 95, "magnetic_order": "none"}, "notes_on_the_results": {"notes": ["The plasma frequency is 2.30 eV along b, 2.04 at 7° from [101] and 1.55 at 13° from [10−1], with a root mean square of 1.99. On their own k-mesh, these sums have 0.31 states per eV and atom at the Fermi level.", "The resistivity times λ is 36.7 × 10⁻¹⁶ Ω m² along b, 52.1 along [101] and 75.2 at 21° from [10−1], with a harmonic mean of 50.2.", "The remaining notes are on the crystal's structure and ground state.", "The crystal's relaxation moved far from the starting structure."]}, "run_times": {"this_property": ["r²SCAN+rVV10 single point with band energies, 5 runs (14 atoms, 108 k-points): from 42 s (bands at 58 k-points) to 2.6 min (bands at 320 k-points) on 16 vCPUs (Intel Xeon), summing to 8.6 min.", "BoltzTraP2, band interpolation and Boltzmann transport, 3 runs (14 atoms, 4 bands): from 2 s (58 irreducible k-points) to 3 s (396 irreducible k-points) on 4 vCPUs (AMD EPYC), summing to 7 s.", "Together these used 2.3 vCPU-hours."]}}